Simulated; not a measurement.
{"series": "Adsorption of OH on NHx-ended nitrides, beyond DFT", "what_changes": "the nitride", "about": "These values are gathered from the members' own records, and the series may have further members that aren't given here. A pair of members is compared in the methods that have both. The methods disagree on it if two put it in opposite orders, each by more than any stated margin, and it's otherwise too close to tell if one is within that margin. Signs are counted likewise. A percentage is null where the mean size is within the margin. Agreement between methods doesn't show that they're right.", "quantities": [{"quantity": "adsorption energy, in eV", "methods_and_checks": ["Plane-wave PAW DFT, with one adsorbate in a periodic slab's cell. A learned potential proposed the poses, r²SCAN+rVV10 relaxed the best, and the other functionals took its lowest structure, which they relaxed again on metals and left as it was elsewhere, so another form may be lower in them. Each value is for the lowest structure found in which the adsorbate stays whole, counted from the clean slab and the free adsorbate, and is negative for binding. A member that reacted in every start, or in effect in its lowest structure, is missing. Reactions weren't searched for and no barrier was calculated, so a member with no remark on a lower product may be only metastable too. Members can also differ in their cell, as each one's coverage shows, and unlike surfaces in their slab's thickness and in how fully they're ended. The methods beyond DFT are single points on r²SCAN+rVV10's structures. The RPA takes the whole slab and PBEsol's orbitals, and rSE adds renormalised single excitations. A CCSD(T)-corrected value is RPA+rSE's on the slab, or failing that r²SCAN+rVV10's, plus CCSD(T)'s difference from it on a capped cluster."], "members": [{"member": "TiN(111), with a full layer of NH in the places of the next N", "note": "1.1 per nm²; O bonded to the surface's Ti at 1.82 Å, with 3 Ti–N bonds of the slab opened; in r²SCAN+rVV10 its class is unchecked against measurements; in RPA its class is unchecked against measurements", "RPA": -2.44, "r²SCAN+rVV10": -2.94, "rev-vdW-DF2": -2.91, "vdW-DF2": -3.42, "RPBE": -2.85}, {"member": "θ-TaN(0001), with a full layer of NH in the places of the next N", "note": "1.1 per nm²; O bonded to the surface's Ta at 1.96 Å, with 3 Ta–N bonds of the slab opened; the search also met a lower product of a reaction, at -2.51 eV in r²SCAN+rVV10; in r²SCAN+rVV10 its class is unchecked against measurements; its own record has a doubt; in RPA its class is unchecked against measurements", "RPA": -1.46, "r²SCAN+rVV10": -2.09, "rev-vdW-DF2": -2.19, "vdW-DF2": -2.57, "RPBE": -1.91}], "agreement": {"margin": 0.05, "all methods": {"on_each_member's_sign": {"agree": 2, "disagree": 0}, "on_each_pair's_order": {"agree": 1, "disagree": 0}}, "r²SCAN+rVV10 against RPA": {"on_each_member's_sign": {"agree": 2, "disagree": 0}, "on_each_pair's_order": {"agree": 1, "disagree": 0}, "mean_difference": -0.565, "mean_absolute_difference_as_percent_of_the_mean_size": 29.0, "mean_absolute_difference_in_changes_between_members_as_percent_of_their_mean_size": 13.3}, "rev-vdW-DF2 against RPA": {"on_each_member's_sign": {"agree": 2, "disagree": 0}, "on_each_pair's_order": {"agree": 1, "disagree": 0}, "mean_difference": -0.6, "mean_absolute_difference_as_percent_of_the_mean_size": 30.8, "mean_absolute_difference_in_changes_between_members_as_percent_of_their_mean_size": 26.5}, "vdW-DF2 against RPA": {"on_each_member's_sign": {"agree": 2, "disagree": 0}, "on_each_pair's_order": {"agree": 1, "disagree": 0}, "mean_difference": -1.04, "mean_absolute_difference_as_percent_of_the_mean_size": 53.6, "mean_absolute_difference_in_changes_between_members_as_percent_of_their_mean_size": 13.3}, "RPBE against RPA": {"on_each_member's_sign": {"agree": 2, "disagree": 0}, "on_each_pair's_order": {"agree": 1, "disagree": 0}, "mean_difference": -0.43, "mean_absolute_difference_as_percent_of_the_mean_size": 22.1, "mean_absolute_difference_in_changes_between_members_as_percent_of_their_mean_size": 4.1}}}]}